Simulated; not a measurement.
{"series": "Adsorption of the compounds MF3 on hydroxylated monoclinic HfO₂(001), with 7.6 bridging OH per nm²", "what_changes": "the central atom M", "about": "These values are gathered from the members' own records, and the series may have further members that aren't given here. A pair of members is compared in the methods that have both. The methods disagree on it if two put it in opposite orders, each by more than any stated margin, and it's otherwise too close to tell if one is within that margin. Signs are counted likewise. A percentage is null where the mean size is within the margin. Agreement between methods doesn't show that they're right.", "quantities": [{"quantity": "adsorption energy, in eV", "methods_and_checks": ["Plane-wave PAW DFT, with one adsorbate in a periodic slab's cell. A learned potential proposed the poses, r²SCAN+rVV10 relaxed the best, and the other functionals took its lowest structure, which they relaxed again on metals and left as it was elsewhere, so another form may be lower in them. Each value is for the lowest structure found in which the adsorbate stays whole, counted from the clean slab and the free adsorbate, and is negative for binding. A member that reacted in every start, or in effect in its lowest structure, is missing. Reactions weren't searched for and no barrier was calculated, so a member with no remark on a lower product may be only metastable too. Members can also differ in their cell, as each one's coverage shows, and unlike surfaces in their slab's thickness and in how fully they're ended."], "members": [{"member": "BF3", "note": "0.9 per nm²; F bonded to the surface's Hf at 2.23 Å, hydrogen-bonded; its class is unchecked against measurements", "r²SCAN+rVV10": -1.92, "rev-vdW-DF2": -1.59, "RPBE-D3": -1.23, "HSE06-D3": -1.81, "ωB97M-V": -1.91}, {"member": "NF3", "note": "0.9 per nm²; N bonded to the surface's Hf at 2.81 Å, hydrogen-bonded; the search also met a lower product of a reaction, at -5.73 eV in r²SCAN+rVV10; its class is unchecked against measurements", "r²SCAN+rVV10": -0.41, "rev-vdW-DF2": -0.23, "RPBE-D3": -0.1, "HSE06-D3": -0.25, "ωB97M-V": -0.38}, {"member": "ClF3", "note": "0.9 per nm²; F bonded to the surface's Hf at 2.13 Å, with 1 Cl–F bond much stretched; the search also met a lower product of a reaction, at -2.69 eV in r²SCAN+rVV10; its class is unchecked against measurements; its own record has a doubt", "r²SCAN+rVV10": -1.23, "rev-vdW-DF2": -1.14, "RPBE-D3": -0.93, "HSE06-D3": -0.96, "ωB97M-V": -0.92}], "agreement": {"margin": 0.05, "all methods": {"on_each_member's_sign": {"agree": 3, "disagree": 0}, "on_each_pair's_order": {"agree": 3, "disagree": 0}}, "rev-vdW-DF2 against r²SCAN+rVV10": {"on_each_member's_sign": {"agree": 3, "disagree": 0}, "on_each_pair's_order": {"agree": 3, "disagree": 0}, "mean_difference": 0.2, "mean_absolute_difference_as_percent_of_the_mean_size": 16.9, "mean_absolute_difference_in_changes_between_members_as_percent_of_their_mean_size": 15.9}, "RPBE-D3 against r²SCAN+rVV10": {"on_each_member's_sign": {"agree": 3, "disagree": 0}, "on_each_pair's_order": {"agree": 3, "disagree": 0}, "mean_difference": 0.433, "mean_absolute_difference_as_percent_of_the_mean_size": 36.5, "mean_absolute_difference_in_changes_between_members_as_percent_of_their_mean_size": 25.8}, "HSE06-D3 against r²SCAN+rVV10": {"on_each_member's_sign": {"agree": 3, "disagree": 0}, "on_each_pair's_order": {"agree": 3, "disagree": 0}, "mean_difference": 0.18, "mean_absolute_difference_as_percent_of_the_mean_size": 15.2, "mean_absolute_difference_in_changes_between_members_as_percent_of_their_mean_size": 10.6}, "ωB97M-V against r²SCAN+rVV10": {"on_each_member's_sign": {"agree": 3, "disagree": 0}, "on_each_pair's_order": {"agree": 3, "disagree": 0}, "mean_difference": 0.117, "mean_absolute_difference_as_percent_of_the_mean_size": 9.8, "mean_absolute_difference_in_changes_between_members_as_percent_of_their_mean_size": 19.9}}}]}